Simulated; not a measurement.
{"series": "Pairs of N on a site of O with a defect on a site of Zn in wurtzite ZnO, at the charge +2", "what_changes": "the partner", "about": "These values are gathered from the members' own records, and the series may have further members that aren't given here. A pair of members is compared in the methods that have both. The methods disagree on it if two put it in opposite orders, each by more than any stated margin, and it's otherwise too close to tell if one is within that margin. Signs are counted likewise. A percentage is null where the mean size is within the margin. Agreement between methods doesn't show that they're right.", "quantities": [{"quantity": "the relaxation volume with the Fermi level tied to the conduction band's edge, in Å³", "methods_and_checks": ["Plane-wave PAW DFT, from supercells' stresses, with each method on its own lattice. Against measurements, and as a share of their mean size, HSE06 missed the volumes of 12 dopants in Si, Ge, GaAs and diamond by 20% on average, the pressure shifts of 16 levels in Si, Ge, GaAs and InP by 19%, and the traceless dipoles of 6 defects in Si and diamond by 26%, with every clear sign right. Most of those levels' shifts are largely the band's own. No other host was checked, and so no oxide or nitride."], "members": [{"member": "Ag on a site of Zn", "HSE06": 30.3, "DD-r²SCAN": 28.5, "r²SCAN": 25.7}, {"member": "Cu on a site of Zn", "HSE06": 23.7, "DD-r²SCAN": 21.8, "r²SCAN": 21.1}, {"member": "Na on a site of Zn", "HSE06": 31.3, "DD-r²SCAN": 29.5, "r²SCAN": 28.5}], "agreement": {"margin": 0.7, "all methods": {"on_each_member's_sign": {"agree": 3, "disagree": 0}, "on_each_pair's_order": {"agree": 3, "disagree": 0}}, "DD-r²SCAN against HSE06": {"on_each_member's_sign": {"agree": 3, "disagree": 0}, "on_each_pair's_order": {"agree": 3, "disagree": 0}, "mean_difference": -1.83, "mean_absolute_difference_as_percent_of_the_mean_size": 6.4, "mean_absolute_difference_in_changes_between_members_as_percent_of_their_mean_size": 1.3}, "r²SCAN against HSE06": {"on_each_member's_sign": {"agree": 3, "disagree": 0}, "on_each_pair's_order": {"agree": 3, "disagree": 0}, "mean_difference": -3.33, "mean_absolute_difference_as_percent_of_the_mean_size": 11.7, "mean_absolute_difference_in_changes_between_members_as_percent_of_their_mean_size": 26.3}}}]}